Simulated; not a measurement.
{"formula": "K3ZrS3", "space_group": "C2/m", "property": "orbital make-up of the electronic states", "method": {"name": "r²SCAN+rVV10, with Löwdin's projections of the states", "program": "our DFT code", "known_error": "In our tests on 61 crystals, our DFT code and VASP agreed within 0.05 eV on a centre and 1 point on a share nine times in ten, but another choice of orbitals often changes a share by 10 to 60% of itself, and typically moves a centre by 0.1 eV, or by 0.3 for an early metal's d and 0.7 for a metal's p."}, "notes": ["Our DFT code projects the states on free atoms' orbitals, made orthogonal by Löwdin's method, and our own script averages over energy, so counts and shares are approximate.", "A shell's centre is the mean energy of the middle 80% of its filled states, over all its element's atoms, and its marks are the means around their 10% and 90% points. Its count includes its share of the bonds, so a formally empty shell has one too.", "Energies are from the valence-band top, and states are counted down to −17 eV. A shell may have gaps between its marks, so its centre is a mean and needn't be a level. Weight in a distant band can pull a mark far out, and the centre too.", "The shares of the highest filled and the lowest empty state are means over any states that are degenerate with them. Those within 0.3 eV can differ, since a flatter band nearby can outweigh that state."], "caution": "Some of these results are doubtful; see the notes after them.", "structure": {"cell": {"a": 8.619, "b": 13.035, "c": 7.673, "beta": 101.61}, "sites": [["K", "4g", 0, 0.1722, 0], ["K", "4h", 0, 0.2635, 0.5], ["K", "4i", 0.3889, 0, 0.1425], ["Zr", "4i", 0.1697, 0, 0.6381], ["S", "4i", 0.1027, 0, 0.3034], ["S", "8j", 0.1993, 0.348, 0.2232]], "relaxed_in": "r²SCAN+rVV10", "starting_structure": "a guess, made by putting other elements into a known structure and scaling its cell"}, "values": {"filled_shells": {"K 3p": {"electrons_per_atom": 6.0, "centre_eV": -15.63, "lower_mark_eV": -15.9, "upper_mark_eV": -15.3}, "Zr 4d": {"electrons_per_atom": 3.0, "centre_eV": null, "lower_mark_eV": null, "upper_mark_eV": -0.2}, "S 3p": {"electrons_per_atom": 5.0, "centre_eV": -3.89, "lower_mark_eV": -4.8, "upper_mark_eV": -3.2}}, "shares_within_0.3_eV_of_the_valence_band_top_percent": {"Zr 4d": 75, "S 3p": 7, "the rest": 18}, "shares_within_0.3_eV_of_the_conduction_band_bottom_percent": {"Zr 4d": 46, "S 3p": 13, "the rest": 41}, "shares_of_the_highest_filled_state_percent": {"Zr 4d": 81, "S 3p": 8, "the rest": 11}, "shares_of_the_lowest_empty_state_percent": {"Zr 4d": 28, "S 3p": 7, "the rest": 65}}, "ground_state": {"method": "r²SCAN+rVV10", "program": "our DFT code", "energy_above_hull_meV_per_atom": 56, "magnetic_order": "none"}, "notes_on_the_results": {"notes": ["Part of Zr 4d lies far down, among the s bands, which pull its lower mark down to −9.1 eV, and can pull its centre too, which comes out at −3.48 eV, so neither is given as a value.", "The highest energy at which K 3p holds most of the states is −15.24 eV, and the next band begins 1.15 eV above that.", "The rest of the states lies in shells that aren't named, such as most elements' outer s, or in no orbital, as between the atoms. At the conduction-band bottom it is so large that the named shells are a poor description. Most metals' empty p shells aren't projected on, so their neighbours' counts and shares take in part of that weight.", "The remaining notes are on the crystal's structure and ground state.", "At its size, the gap in r²SCAN+rVV10 is typically 20 to 40% too narrow, by our tests, and can be under half the real one."]}, "run_times": {"this_property": ["Our DFT code, r²SCAN+rVV10 single point with density of states (14 atoms, 4×4×4 k-mesh, 8×8×8 k-mesh for the density of states): 58 s on 16 vCPUs (Intel Xeon)."]}}